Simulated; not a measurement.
{"formula": "LaRuH5", "space_group": "P2_1/m", "property": "plasma frequency and Fermi velocity", "method": {"name": "r²SCAN", "program": "The DFT code and BoltzTraP2 26.3.1", "known_error": "In our tests on 28 metals, its plasma frequencies missed the measured ones by 13% in the median and were mostly too high, most of all in the magnets Fe and FeSn, at 1.7 and 2.6 times the measured."}, "notes": ["BoltzTraP2 interpolated the bands from 1157 irreducible k-points. The sums over the Fermi surface are at 300 K, without spin–orbit coupling. The plasma frequency is Drude's, unscreened. All electrons are taken to have one mean free path λ, which isn't calculated. Correlations that make electrons heavier are left out."], "caution": "Some of these results are doubtful; see the notes after them.", "values": {"plasma_frequency_eV": 1.47, "rms_fermi_velocity_1e5_m_per_s": 2.06, "resistivity_times_mean_free_path_1e-16_ohm_m2": 54.9, "lowest_plasma_frequency_eV": 0.9, "highest_plasma_frequency_eV": 1.92, "resistivity_times_mean_free_path_along_best_axis_1e-16_ohm_m2": 34.5, "resistivity_times_mean_free_path_along_worst_axis_1e-16_ohm_m2": 148}, "structure": {"cell": {"a": 4.719, "b": 4.709, "c": 6.381, "beta": 110.76}, "sites": [["La", "2e", 0.1303, 0.25, 0.282], ["Ru", "2e", 0.3765, 0.25, 0.8303], ["H", "2e", 0.0046, 0.25, 0.6877], ["H", "4f", 0.2972, 0.5162, 0.009], ["H", "4f", 0.3692, -0.0008, 0.643]], "relaxed_in": "r²SCAN", "starting_structure": "a guess, made by putting other elements into another crystal's structure, and relaxing or resizing it with learned potentials"}, "ground_state": {"method": "r²SCAN", "program": "dft", "energy_above_hull_meV_per_atom": 0, "magnetic_order": "none"}, "notes_on_the_results": {"notes": ["The plasma frequency is 1.92 eV at 23° from the normal to the bc plane, 1.40 along b and 0.90 at 6° from [10−1], with a root mean square of 1.47. On their own k-mesh, these sums have 0.18 states per eV and atom at the Fermi level.", "The resistivity times λ is 34.5 × 10⁻¹⁶ Ω m² at 13° from [101], 52.9 along b and 148 at 5° from [10−1], with a harmonic mean of 54.9.", "In this method it has few carriers, whose number rests on a slight overlap of the bands, so these figures are only rough."]}, "run_times": {"this_property": ["r²SCAN single point with band energies, 5 runs (14 atoms, 350 k-points): from 6 s (bands at 165 k-points) to 14 s (bands at 436 k-points) on 16 vCPUs (Intel Xeon), summing to 53 s.", "BoltzTraP2, band interpolation and Boltzmann transport, 3 runs (14 atoms, 3 bands): from 3 s (165 irreducible k-points) to 6 s (1,157 irreducible k-points) on 4 vCPUs (AMD EPYC), summing to 13 s.", "Together these used 15 vCPU-minutes."]}}